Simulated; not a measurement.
{"film": "amorphous In–Ga–Zn oxide (In:Ga:Zn = 2:1:2)", "defect": "one H in an oxygen vacancy", "series": "Single H atoms in oxygen vacancies in amorphous In–Ga–Zn oxide (In:Ga:Zn = 2:1:2), from site to site", "method": "Plane-wave PAW DFT in our DFT code, at the one k-point (¼, ¼, ¼) and at the film's own fixed lattice. r²SCAN found the structures, with the middle of a smooth cutoff at 330 eV in the searches and then at 540 eV. HSE06, DD-PBE0 and HISS are single points at those structures, at 510 eV. DD-PBE0 has 1/ε∞ = 0.265 of exact exchange, by the film's calculated ε∞, and HISS is a double range-separated hybrid. An even number of electrons was relaxed without spin, and then tested for a lower magnetic state in r²SCAN, but in the hybrids only at saddles with a narrow gap. \"HSE06, relaxed\" is no single point, but has each structure converged again in HSE06. At each charge DFT relaxed starting structures about the site, and for a full shell that stayed there a learned potential proposed more. The lowest form at the site was taken, which needn't be the lowest in the cell. Where hops were searched, it then settled, step by step, into any lower minimum that it reaches with its electrons kept, either over less than 0.2 eV or, if that minimum is no hop away, by a way no higher than its lowest hop. Values are for the settled form unless they say otherwise. Only forms with the H on metal were searched, and a hydroxyl beside trapped electrons may lie lower. Further electrons count as the defect's if a metal within 4.2 Å of the H has a good share of them, so their trap may be a new bond beside it. Some starts at −1 moved metals or an O by 1 to 3 Å to make room for one, and how fast such a form arises is unknown. The learned potential followed up only the first round of those starts, and only where that gave a new or lower form. A hop moves an O or H by over 1.5 Å to another site, or changes what an H is bonded to. It keeps any trapped electrons at every minimum and saddle on its way, and in r²SCAN has a barrier back of at least 0.15 eV. Its barrier is r²SCAN's highest saddle over the start, with no zero-point energy or correction for images. Where it has several, those within 0.1 eV of that one were tested too, and some lower ones, as where its prefactor is large. Its rate adds the waiting time over any of them that lengthens the wait by a quarter or more in some method. An untested one may still be the slowest. A rate is along that one way, and counts no time in any minimum but the start. A hop's end may fall further. A single hop may be undone, so these aren't the activation energies of diffusion. Climbing-image nudged elastic bands (NEBs) ran towards the likeliest neighbouring minima. A saddle was sought at each hump, and any that converged was relaxed down both sides, until saddles, or NEBs with no hump, joined the two ends, or a few rounds had run. The lowest hops found are given, with each sort of end in turn. Rates are from harmonic transition-state theory with quantum modes and no thermal expansion, times Skodje and Truhlar's tunnelling factor for a parabolic barrier. A prefactor is one saddle's rate divided by exp(−barrier/kT), so it includes the zero-point energy, which the barrier leaves out. Every method's rate has r²SCAN's prefactor, in which any other mode within 15 cm⁻¹ of zero counts as 15. The modes are the whole cell's, at the lower cutoff. Structures and charges are r²SCAN's. In, Ga and Zn count as bonded to O within 2.65, 2.35 and 2.5 Å, and to H within 2.45, 2.2 and 2.25. A bond to O is broken or made if it passes that by 0.15 Å on both sides. Coordinates are in Å from the O, the vacant site, the H or the middle of two H.", "film's_making": "The film is modelled by 7 cubic, periodic and stoichiometric cells of 161 atoms, with no surface and no hydrogen of their own. A learned potential cooled each from a melt, at 10 K/ps from 1,900 to 700 K, at no pressure. 1 more of this film's cells was dropped for beginning to crystallise. r²SCAN relaxed the cells to zero pressure, though a cube keeps a shear stress of about 1 GPa, and aged them: it put a vacancy (neutral, and +2) or a proton at each O, or a hydride beside each metal atom, relaxed, undid that and relaxed again, and kept any form that was over 0.04 eV lower with no O–O or metal–metal bond. A wider search can still find lower ones. A sputtered or ALD film isn't made so, and its structure may differ.", "known_errors": "At 34 sites r²SCAN's search was repeated with twice the effort and another seed. Of their 50 lowest barriers, 37 stayed within 0.05 eV. The rest moved by a median of 24%, and three several-fold, mostly as the defect began in another form. At the full cutoff and with opposite finite differences, 12 hops' r²SCAN prefactors moved by 0.08 of a decade (root mean square; 20%), but the harmonic approximation itself wasn't tested. Converged again in cells eight times as large, in r²SCAN at the lower cutoff, 61 barriers moved by 0.10 eV (root mean square; 12% of their mean), and most where the defect rearranges the film widely. Nine more had saddles whose filled level lay over r²SCAN's conduction edge or within 0.3 eV of it, and at least four of those ionised. Even with their electrons kept at the defect, the nine fell by 25% on average (17% in HSE06 at those structures), and two by over 75%. At the same structures, 31 r²SCAN barriers differed in VASP by 0.05 eV (root mean square; 6%). Against the RPA at the same structures, 36 barriers of defects with H were on average 12% lower in r²SCAN, and 7 to 8% in HSE06 and DD-PBE0, while HISS's scattered by 12%. For 24 of bare vacancies, the root mean square difference was 5% in HSE06 and DD-PBE0, 10% in r²SCAN and 14% in HISS.", "lab_check": "We found no measured barrier or rate that is known to be this defect's, so these values are unchecked. Models of films' anneals and transistors' drift that were built on like calculations have missed their tests against measurements.", "cell": {"atoms": "In28 Ga14 Zn28 O91", "side_Å": 12.69, "film's_density_g/cm³": 6.03}, "site": "cell 7, site 113 (InGaZn), an O that was chosen at random, apart from its cell's others", "charges": [{"charge": "+1", "start": {"vacant_O_site_in_the_perfect_film": {"its_metals_(and_how_many_O_each_has)": "Ga at 1.83 Å (4 O), Zn at 1.98 Å (4 O), In at 2.25 Å (5 O)", "Bader_charge_e": -1.3, "electron's_potential_energy_over_the_mean_at_O_eV": -0.03}, "hydrogen_is": "H on metal", "hydrogen": [{"nearest_O_Å": 2.795, "its_metals": "Ga at 1.62 Å (3 O), Zn at 1.77 Å (3 O)", "Bader_charge_e": -0.43}]}, "search": "36 relaxations at neighbouring places, 17 NEBs and 23 saddles", "hops": [{"hop": "from H on metal to a hydroxyl", "saddles_on_the_way": 1, "H_moves_Å": [3.37], "film's_change": {"furthest_move": "Zn by 0.40 Å", "bonds_broken": "1 Ga–O"}, "saddle": {"its_unstable_mode_moves_most": "H", "hydrogen": [{"nearest_O_Å": 1.486, "its_metals": "Ga at 1.84 Å (3 O), Zn at 1.86 Å (3 O)", "Bader_charge_e": -0.02}], "atoms_within_3.5_Å_of_the_moving_H_xyz": "H 0.00 0.00 0.00; O 0.25 1.46 0.09; Ga 0.77 -1.57 0.59; Zn -1.28 -1.07 -0.83; O -1.91 0.75 -1.31; O 1.85 -0.34 1.57; In -1.77 1.89 0.60; In -0.10 1.76 -2.03; Ga 1.32 1.48 1.89; O 1.15 0.33 -2.79; O 1.68 -2.39 -0.85; O -2.64 0.36 1.75; O -0.98 -1.97 -2.53; O 0.69 -2.59 2.10; In 1.01 -1.77 -2.74; O -0.25 2.14 2.66; O -2.98 -1.73 -0.25", "imaginary_wavenumber_cm⁻¹": 1120}, "end": {"hydrogen_is": "a hydroxyl", "hydrogen": [{"nearest_O_Å": 0.978, "next_O_Å": 1.99, "between_those_O_Å": 2.83, "nearest_O's_metals": "In at 2.18 Å (6 O), In at 2.25 Å (6 O), In at 2.55 Å (6 O)", "Bader_charge_e": 0.58}], "trapped_electrons": {"of_the_highest_filled_level": "Ga with 3 O has 24% (and gains 0.75 e), Zn with 3 O has 20% (and gains 0.39 e)", "closest_of_those_metals": "Ga–Zn at 2.45 Å, against 3.06 in the perfect film"}}, "end_over_the_start_eV": {"r²SCAN": 0.1, "HSE06": 0.07, "DD-PBE0": 0.08, "HISS": 0.22, "HSE06, relaxed": 0.06}, "barrier_eV": {"r²SCAN": 1.36, "HSE06": 1.35, "DD-PBE0": 1.36, "HISS": 1.44, "HSE06, relaxed": 1.35}, "barrier's_range_across_methods": {"eV": 0.1, "percent_of_their_mean": 7}, "zero-point_change_eV": -0.01, "rates": {"100 °C": {"prefactor_THz": 22.0, "log10_of_the_rate_per_second": {"r²SCAN": -5.1, "HSE06": -4.9, "DD-PBE0": -5.0, "HISS": -6.1, "HSE06, relaxed": -4.8}, "range_in_decades": 1.3, "H's_rate_over_D's": 3.0}, "250 °C": {"prefactor_THz": 12.0, "log10_of_the_rate_per_second": {"r²SCAN": 0.0, "HSE06": 0.1, "DD-PBE0": 0.0, "HISS": -0.8, "HSE06, relaxed": 0.1}, "range_in_decades": 0.9, "H's_rate_over_D's": 2.0}, "400 °C": {"prefactor_THz": 9.6, "log10_of_the_rate_per_second": {"r²SCAN": 2.8, "HSE06": 2.9, "DD-PBE0": 2.8, "HISS": 2.2, "HSE06, relaxed": 2.9}, "range_in_decades": 0.7, "H's_rate_over_D's": 1.7}}}, {"hop": "from H on metal to a hydroxyl", "saddles_on_the_way": 1, "H_moves_Å": [2.37], "film's_change": {"furthest_move": "Zn by 0.45 Å", "bonds_broken": "1 In–O and 1 Zn–O", "bonds_made": "1 In–O"}, "saddle": {"its_unstable_mode_moves_most": "H", "hydrogen": [{"nearest_O_Å": 1.511, "its_metals": "Ga at 2.10 Å (3 O), Zn at 2.17 Å (3 O)", "Bader_charge_e": 0.05}], "atoms_within_3.5_Å_of_the_moving_H_xyz": "H 0.00 0.00 0.00; O -0.88 -0.81 0.92; Ga 2.00 0.47 -0.42; Zn -0.13 1.00 -1.93; Zn 1.06 -1.27 1.80; O -2.02 0.81 -1.71; In -0.97 -2.70 -0.27; O 2.72 -0.38 1.12; O -1.34 2.69 0.49; Ga -2.69 1.72 -0.31; Ga -2.57 -0.43 1.97; O 0.63 -3.10 1.29; O 2.77 2.08 0.20", "imaginary_wavenumber_cm⁻¹": 1385}, "end": {"hydrogen_is": "a hydroxyl", "hydrogen": [{"nearest_O_Å": 0.978, "next_O_Å": 2.08, "between_those_O_Å": 3.01, "nearest_O's_metals": "Ga at 1.95 Å (5 O), In at 2.34 Å (5 O)", "Bader_charge_e": 0.58}], "trapped_electrons": {"of_the_highest_filled_level": "Ga with 3 O has 24% (and gains 0.75 e), Zn with 3 O has 19% (and gains 0.39 e)", "closest_of_those_metals": "Ga–Zn at 2.44 Å, against 3.06 in the perfect film"}}, "end_over_the_start_eV": {"r²SCAN": -0.13, "HSE06": -0.13, "DD-PBE0": -0.12, "HISS": 0.03, "HSE06, relaxed": -0.13}, "barrier_eV": {"r²SCAN": 1.47, "HSE06": 1.58, "DD-PBE0": 1.62, "HISS": 1.94, "HSE06, relaxed": 1.56}, "barrier's_range_across_methods": {"eV": 0.48, "percent_of_their_mean": 29}, "zero-point_change_eV": -0.13, "rates": {"100 °C": {"prefactor_THz": 5900.0, "log10_of_the_rate_per_second": {"r²SCAN": -4.0, "HSE06": -5.5, "DD-PBE0": -6.1, "HISS": -10.5, "HSE06, relaxed": -5.2}, "range_in_decades": 6.5, "H's_rate_over_D's": 6.3}, "250 °C": {"prefactor_THz": 990.0, "log10_of_the_rate_per_second": {"r²SCAN": 0.9, "HSE06": -0.2, "DD-PBE0": -0.6, "HISS": -3.7, "HSE06, relaxed": 0.0}, "range_in_decades": 4.6, "H's_rate_over_D's": 2.6}, "400 °C": {"prefactor_THz": 520.0, "log10_of_the_rate_per_second": {"r²SCAN": 3.7, "HSE06": 2.9, "DD-PBE0": 2.6, "HISS": 0.2, "HSE06, relaxed": 3.1}, "range_in_decades": 3.6, "H's_rate_over_D's": 2.0}}}, {"hop": "H moves among the metals", "saddles_on_the_way": 1, "H_moves_Å": [3.6], "film's_change": {"furthest_move": "O by 1.48 Å", "move_over_0.5_Å": "3 O, 1 Zn and 1 Ga", "bonds_broken": "1 Zn–O", "bonds_made": "1 Zn–O"}, "saddle": {"its_unstable_mode_moves_most": "H", "hydrogen": [{"nearest_O_Å": 2.266, "its_metals": "Ga at 1.60 Å (3 O)", "Bader_charge_e": -0.37}], "atoms_within_3.5_Å_of_the_moving_H_xyz": "H 0.00 0.00 0.00; Ga 0.22 1.58 0.12; O 1.34 -1.82 -0.16; Zn 0.21 -1.75 -1.69; O 1.00 1.55 -1.62; O -0.81 1.69 1.62; Zn -1.55 0.09 2.24; Zn 0.36 -2.30 1.41; O -1.53 -1.81 1.71; O -1.77 -1.97 -1.36; O 0.99 3.25 0.70", "imaginary_wavenumber_cm⁻¹": 324}, "end": {"hydrogen_is": "H on metal", "hydrogen": [{"nearest_O_Å": 2.529, "its_metals": "Zn at 1.62 Å (3 O), Ga at 1.67 Å (3 O)", "Bader_charge_e": -0.43}]}, "end_over_the_start_eV": {"r²SCAN": 1.13, "HSE06": 1.1, "DD-PBE0": 1.08, "HISS": 1.03, "HSE06, relaxed": 1.1}, "barrier_eV": {"r²SCAN": 2.86, "HSE06": 2.81, "DD-PBE0": 2.8, "HISS": 2.75, "HSE06, relaxed": 2.81}, "barrier's_range_across_methods": {"eV": 0.11, "percent_of_their_mean": 4}, "zero-point_change_eV": 0.04, "rates": {"100 °C": {"prefactor_THz": 4.3, "log10_of_the_rate_per_second": {"r²SCAN": -26.1, "HSE06": -25.3, "DD-PBE0": -25.2, "HISS": -24.6, "HSE06, relaxed": -25.3}, "range_in_decades": 1.5, "H's_rate_over_D's": 1.4}, "250 °C": {"prefactor_THz": 5.6, "log10_of_the_rate_per_second": {"r²SCAN": -14.8, "HSE06": -14.3, "DD-PBE0": -14.2, "HISS": -13.8, "HSE06, relaxed": -14.3}, "range_in_decades": 1.1, "H's_rate_over_D's": 1.3}, "400 °C": {"prefactor_THz": 6.4, "log10_of_the_rate_per_second": {"r²SCAN": -8.6, "HSE06": -8.2, "DD-PBE0": -8.1, "HISS": -7.8, "HSE06, relaxed": -8.2}, "range_in_decades": 0.8, "H's_rate_over_D's": 1.3}}}]}], "note_on_the_runs": "A run of rough relaxations has up to four, with the time of all and the steps of the longest.", "run_times": ["rough r²SCAN relaxations of a search, in our DFT code, 9 runs (161 atoms): 270 to 683 s each on 8 vCPUs (AMD EPYC, Intel Xeon).", "rough r²SCAN bands, with their saddles and descents, in our DFT code, 17 runs (161 atoms): 522 to 1,715 s each on 8 vCPUs (AMD EPYC, Intel Xeon).", "r²SCAN saddle search and single point, in our DFT code, 3 runs (161 atoms): 174 to 274 s each on 8 vCPUs (AMD EPYC).", "single points in HSE06, DD-PBE0, HISS, with the search for lower states, in our DFT code, 6 runs (161 atoms): 35 to 36 s each on one H200.", "HSE06 saddle search and single point, in our DFT code, 3 runs (161 atoms): 25 to 33 s each on one H200.", "r²SCAN relaxation and single point, in our DFT code, 3 runs (161 atoms): 147 to 224 s each on 8 vCPUs (AMD EPYC).", "HSE06 relaxation and single point, in our DFT code, 3 runs (161 atoms): 22 to 26 s each on one H200.", "the whole cell's rough r²SCAN force constants, by finite differences, in our DFT code, 4 runs (161 atoms): 151 to 174 s each on one H200."]}